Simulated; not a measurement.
{"film": "amorphous In–Ga oxide (In:Ga = 1:2)", "defect": "one F in place of an O", "method": "Plane-wave PAW DFT in our DFT code, at the one k-point (¼, ¼, ¼) and at the film's own fixed lattice. r²SCAN found the structures, with the middle of a smooth cutoff at 330 eV in the searches and then at 540 eV. HSE06, DD-PBE0 and HISS are single points at those structures, at 510 eV. DD-PBE0 has 1/ε∞ = 0.284 of exact exchange, by the film's calculated ε∞, and HISS is a double range-separated hybrid. An even number of electrons was relaxed without spin, and then tested for a lower magnetic state in r²SCAN, but not in the hybrids. \"HSE06, relaxed\" is no single point, but has each structure converged again in HSE06. At each charge DFT relaxed starting structures about the site. Where a first round of those gave a form of the wanted sort, with an even number of electrons, a learned potential proposed more. The lowest form of that sort was taken, which needn't be the lowest in the cell. Where hops were searched, it then settled, step by step, into any lower minimum that it reaches with its charge kept, either over less than 0.2 eV or, if that minimum is no hop away, by a way no higher than its lowest hop. The film wasn't annealed about it. At +1 it's the ion F⁻ at the chosen O's site, or within 2.5 Å of it. At −1, r²SCAN searched for a form that traps two further electrons on metals, of which one lies within 4.2 Å of that site or of the ion. Where there is none, or the level (+1/−1) lies over the conduction edge, it's a shallow donor as far as this search shows, and any such trap is at most metastable. Its starts had the ion at or beside its site, so that form and level are for an ion that has had no time to diffuse away. Parting into a neutral vacancy and a distant ion is often lower, and is estimated apart, where both were calculated. That adds the vacancy's formation energy to that of the added ion that is its cell's lowest in r²SCAN, with no interaction or barrier. Charge 0 wasn't searched, since all three traps of one electron that we tested gave it to the band in a larger cell. A hop moves the defect by over 1.5 Å, or changes which anions are bonded to each other. It keeps its charge all the way, and in r²SCAN has a barrier back of at least 0.15 eV. Ways on which the charge leaves for a band weren't aimed at, and don't count. A move of under 2.5 Å counts only if the ion both loses a metal and gains one. Changing places with an O was hardly searched. A hop may only cross the void that it's in, and leaving that can take several times as much, so the lowest doesn't show how mobile it is. Its hops were aimed at places between the film's atoms. Most leave its own site vacant, though an O may move in. Those by way of a second vacancy, which may be far lower, weren't searched. A hop's barrier is r²SCAN's highest saddle over the start, with no zero-point energy or correction for images. Where it has several, those within 0.1 eV of that one were tested too, and some lower ones, as where its prefactor is large. Its rate adds the waiting time over any of them that lengthens the wait by a quarter or more in some method. An untested one may still be the slowest. A rate is along that one way, and counts no time in any minimum but the start. A hop's end may fall further. A single hop may be undone, so these aren't the activation energies of diffusion. Rates are from harmonic transition-state theory with quantum modes and no thermal expansion, times Skodje and Truhlar's tunnelling factor for a parabolic barrier. A prefactor is one saddle's rate divided by exp(−barrier/kT), so it includes the zero-point energy, which the barrier leaves out. Every method's rate has r²SCAN's prefactor, in which any other mode within 15 cm⁻¹ of zero counts as 15. A hop is a site's lowest of its sort in r²SCAN, even where the defect would sooner ionise. A site has no value where none of that sort was converged, and may have none where its search suggests a lower one, so those that have one needn't be typical. Nor has it one in a method in which the hop is shallow, with a filled level at its start or a counted saddle over the conduction edge or within 0.3 eV of it. Of a site's hops that end with the same sort of bonds among anions, only the lowest counts, and none does where a lower way was left unjoined. Two sites that lead to one form and hop count once. Each quantity is over the sites that have it in all the methods shown, if there are at least four, and a method that lacks over a fifth of its sites isn't shown. Any groups are by the metals about the defect's anion at the start.", "film's_making": "The film is modelled by 8 cubic, periodic and stoichiometric cells of 180 atoms, with no surface and no hydrogen of their own. A learned potential cooled each from a melt, at 10 K/ps from 1,900 to 700 K, at no pressure. r²SCAN relaxed the cells to zero pressure, though a cube keeps a shear stress of about 1 GPa, and aged them: it put a vacancy (neutral, and +2) or a proton at each O, or a hydride beside each metal atom, relaxed, undid that and relaxed again, and kept any form that was over 0.04 eV lower with no O–O or metal–metal bond. A wider search can still find lower ones. A sputtered or ALD film isn't made so, and its structure may differ.", "known_errors": {"hops": "At 14 sites of seven such defects in two compositions, r²SCAN's search was repeated with about twice the starts and paths. Two, of F and Cl in an O's place, found lower starts and hadn't ended. Of the others' 14 lowest barriers, eight stayed within 0.05 eV, and six fell, by 3 to 23%, so a lower hop is often missed. Converged again in cells four times as large, in r²SCAN at the lower cutoff, 13 barriers moved by 0.06 eV (root mean square; 4% of their mean), and one of them by about 20%. Another, which moves 26 atoms, didn't converge there. At the same structures, 94 r²SCAN barriers, none of them O₂'s, differed in VASP by 0.05 eV (root mean square; 4% of their mean), and the oxide ion's by 9%. Against the RPA at the same structures, 131 barriers of F, Cl, N₂ and the oxide ion differed by 8% in r²SCAN, 4% in HSE06, 5% in DD-PBE0 and 14% in HISS (root mean squares, over their mean of 1.3 eV). These defects' prefactors weren't tested, and nor was the harmonic approximation."}, "lab_check": {"hops": "We know of no measured barrier or rate that is surely this defect's, so these values are unchecked."}, "density_g/cm³": 5.82, "sites": "16 in 8 cells, each an O that was chosen at random, apart from its cell's others", "of_which_are_in_a_lower_form_of_their_cell,_to_which_the_defect_led,_and_needn't_be_typical": 2, "sites_at_which_a_hop_was_found,_by_charge": {"+1": 15}, "the barrier of the lowest hop found at charge +1 (F moves to another place), in eV": {"sites": 11, "mean": {"r²SCAN": 1.54, "HSE06": 1.52, "DD-PBE0": 1.53, "HISS": 1.56, "HSE06, relaxed": 1.52}, "standard_deviation": {"r²SCAN": 0.73, "HSE06": 0.77, "DD-PBE0": 0.78, "HISS": 0.86, "HSE06, relaxed": 0.76}, "least": {"r²SCAN": 0.52, "HSE06": 0.48, "DD-PBE0": 0.46, "HISS": 0.34, "HSE06, relaxed": 0.48}, "most": {"r²SCAN": 2.54, "HSE06": 2.66, "DD-PBE0": 2.68, "HISS": 2.84, "HSE06, relaxed": 2.66}, "HSE06's_mean_by_the_metals": {"In2Ga": "1.64 at 3 sites", "InGa2": "0.95 at 3 sites"}, "note": "Those that have it needn't be typical."}, "log10 of the rate per second of the lowest hop found at charge +1 (F moves to another place), at 100 °C": {"sites": 11, "mean": {"r²SCAN": -8.0, "HSE06": -7.7, "DD-PBE0": -7.8, "HISS": -8.2, "HSE06, relaxed": -7.7}, "standard_deviation": {"r²SCAN": 9.6, "HSE06": 10.1, "DD-PBE0": 10.3, "HISS": 11.4, "HSE06, relaxed": 10.1}}, "log10 of the rate per second of the lowest hop found at charge +1 (F moves to another place), at 250 °C": {"sites": 11, "mean": {"r²SCAN": -2.0, "HSE06": -1.8, "DD-PBE0": -1.8, "HISS": -2.1, "HSE06, relaxed": -1.8}, "standard_deviation": {"r²SCAN": 6.8, "HSE06": 7.2, "DD-PBE0": 7.3, "HISS": 8.1, "HSE06, relaxed": 7.2}}, "log10 of the rate per second of the lowest hop found at charge +1 (F moves to another place), at 400 °C": {"sites": 11, "mean": {"r²SCAN": 1.3, "HSE06": 1.5, "DD-PBE0": 1.5, "HISS": 1.2, "HSE06, relaxed": 1.5}, "standard_deviation": {"r²SCAN": 5.3, "HSE06": 5.5, "DD-PBE0": 5.6, "HISS": 6.3, "HSE06, relaxed": 5.5}}}